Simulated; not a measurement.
{"formula": "Ga2GeO4", "space_group": "Ama2", "property": "dielectric response", "method": {"name": "r²SCAN perturbation theory, at 0 K", "program": "dft", "known_error": "In our tests against measurements, in r²SCAN, electronic permittivities of main-group and closed-shell compounds were typically 4% too high (65 crystals), and static ones under 20 were 4% off (85, mostly measured at room temperature)."}, "notes": ["The indices and the reflectance, at normal incidence, hold well below the gap and above the vibrations, and the polarisability is by Clausius and Mossotti's relation. A single permittivity is a mean over directions, and the single index and the reflectance follow from the mean electronic permittivity. The principal indices are listed lowest first, and the birefringence is their spread.", "Tensors have x along a and y in the plane of a and b, and a Born tensor is that of the atom at its site's listed position, with a row for each direction of the field. An element's sites are numbered in the structure's order.", "The listed frequencies are harmonic, at Γ and transverse, with each degenerate set given once. Stability away from Γ wasn't calculated.", "The static permittivity is for a cell that keeps its shape, so it leaves out any part from a piezoelectric strain.", "The remaining notes are on the crystal's structure and ground state.", "The gap in r²SCAN is typically 20 to 30% too narrow, by our tests."], "structure": {"cell": {"a": 8.284, "b": 9.78, "c": 5.077}, "sites": [["Ga", "8c", 0.0505, 0.1667, 0], ["Ge", "4b", 0.25, 0.0807, 0.4879], ["O", "4a", 0, 0, 0.1148], ["O", "4b", 0.25, 0.1902, 0.1768], ["O", "8c", 0.0786, 0.1971, 0.6438]], "relaxed_in": "r²SCAN", "starting_structure": "a guess, made by putting other elements into another crystal's structure, and relaxing or resizing it with learned potentials"}, "values": {"static_permittivity": 9.14, "electronic_permittivity": 3.55, "ionic_permittivity": 5.59, "refractive_index": 1.88, "principal_refractive_indices": [1.834, 1.887, 1.931], "birefringence": 0.098, "reflectance_below_the_gap": 0.094, "electronic_polarisability_Å3_per_formula_unit": 11.3, "static_permittivity_tensor": [[12.7, 0, 0], [0, 6.28, 0], [0, 0, 8.47]], "electronic_permittivity_tensor": [[3.56, 0, 0], [0, 3.36, 0], [0, 0, 3.73]], "born_charges_e": [{"site": "Ga", "mean": 2.89, "tensor": [[2.75, -0.11, -0.13], [-0.06, 2.92, -0.17], [0.1, 0.02, 3.02]]}, {"site": "Ge", "mean": 2.42, "tensor": [[2.85, 0, 0], [0, 1.93, 0.41], [0, 0.23, 2.49]]}, {"site": "O1", "mean": -1.99, "tensor": [[-1.67, -0.53, 0], [-0.72, -2.61, 0], [0, 0, -1.69]]}, {"site": "O2", "mean": -2.09, "tensor": [[-2.38, 0, 0], [0, -1.36, 0.3], [0, 0.75, -2.53]]}, {"site": "O3", "mean": -2.07, "tensor": [[-2.15, 1.15, 0.29], [0.76, -1.9, 0.16], [0.43, -0.17, -2.15]]}], "infrared_active_frequencies_cm-1": [36, 92, 126, 129, 132, 188, 196, 198, 213, 237, 244, 253, 281, 284, 290, 314, 374, 401, 422, 490, 506, 506, 587, 617, 625, 667, 672, 684, 869, 874], "permittivity_that_each_adds": [0.07, 0.18, 0.01, 1.53, 0.15, 0.01, 0.06, 0.24, 0.01, 0.71, 0.09, 0.03, 0.24, 0.02, 0.0, 0.16, 0.05, 0.17, 0.0, 0.74, 0.62, 0.02, 0.01, 0.16, 0.05, 0.06, 0.02, 0.1, 0.01, 0.08], "other_optical_frequencies_cm-1": [118, 150, 159, 196, 234, 408, 522, 625, 706], "highest_polar_longitudinal_frequency_cm-1": 916}, "ground_state": {"method": "r²SCAN", "program": "dft", "energy_above_hull_meV_per_atom": 124, "magnetic_order": "none"}, "notes_on_the_results": {"notes": ["Of the 5.59 that the ions add to the mean permittivity, 1.53 comes from the vibration at 129 cm⁻¹ (kinetic energy 68% O and 24% Ge), 0.74 from that at 490 cm⁻¹ (81% O and 15% Ga) and 0.71 from that at 237 cm⁻¹ (80% O and 18% Ga). The lowest vibration that adds 0.1 or more is at 92 cm⁻¹ (56% O, 30% Ge and 15% Ga), and adds 0.18. The polar vibrations' mean frequency, weighted by what each adds and taken over inverse squares, is 187 cm⁻¹. That leaves out those under 92 cm⁻¹, which together add only 0.07.", "The lowest optical vibration's kinetic energy is 57% Ga and 37% O, and the highest one's 93% O."]}, "run_times": {"this_property": ["r²SCAN DFPT Γ-point phonons, permittivity and Born charges with their ground state (14 atoms, 48 k-points, further k-points of its own for the field's response): 24 s on 16 vCPUs (AMD EPYC)."]}}